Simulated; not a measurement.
{"reaction": "TaHCp2 + Si2H6 → TaH(SiH3)2Cp2", "what": "Oxidative addition in the gas: the metal inserts into the Si–SiH3 bond of Si2H6.", "abbreviations": {"Cp": "cyclopentadienyl, C5H5"}, "about": "One reaction of two uncharged molecules in the gas. The first is a precursor for atomic layer or chemical vapour deposition, a fragment of one or the product of its earlier exchanges, and the other a co-reactant, etchant, by-product or radical that it may meet. Such reactions run where doses overlap, and are only analogues of those on a surface. The reaction was listed by rule, so the same pair may react faster in another way, and its molecules may never have been made. Each is taken as a monomer, though some, such as BH3 and many of Al's, dimerise. Formulas show which atoms are joined, and no multiple bonds.", "method": {"program": "PySCF 2.15.1, in Gaussian basis sets with density fitting. Elements beyond Kr have scalar-relativistic core potentials, and lighter ones no relativity.", "search": "The learned potential OrbMol-v2 searched each molecule's shapes, conformers and spins. It sought the path from random guesses with the bonds half made, and by drawing the free molecules together, and followed each saddle down on both sides. Isomers of one complex are taken to interconvert freely.", "structures": "The lowest few forms of each molecule and the lowest path's saddles were relaxed in ωB97X-D3(BJ), in def2-TZVP with def2-SVP on C and H. So were that path's intermediates, and the reactants' complex and the deepest one where the potential binds them by over 34 kJ/mol, in one whole spin. That functional also gave the harmonic vibrations (by finite differences), the dipoles, the Mayer bond orders and the Hirshfeld charges, whose free atoms are spherical, spin-restricted Hartree–Fock ones.", "energies": "Single points on those structures in def2-TZVPD, with no counterpoise correction. ωB97M-V is the main method, and each molecule has the spin that is lowest in it. Open shells are unrestricted, and so is a singlet saddle, pair's complex or molecule with a partly filled d shell, where ωB97X-D3(BJ) finds that lower. Those states were tested for stability only in that functional, from which the others start. The d⁰ molecules of Cr, Ru and Os were tested too, unless a doubt says otherwise, but are taken as open shells only where all four functionals prefer that by 8 kJ/mol or more, since exact exchange favours it. Other singlet molecules are restricted and untested. r²SCAN has no exact exchange, and usually puts barriers too low. Spin–orbit coupling is left out, but for the levels of free O, OH and halogen atoms, which are from separate first-order PBE0 runs in our DFT code.", "thermal_terms": "Ideal gases at 1 bar, of rigid rotors with unscaled harmonic vibrations, each in one conformer. The entropy of modes under about 100 cm⁻¹ is damped by Grimme's formula. All the methods share these terms.", "rates": "Transition-state theory from the free reactants over each saddle, with Eckart's tunnelling. That is in series with their meeting, as hard spheres 5 Å across, and with the products' parting, by detailed balance with such a meeting (or for a single product, with its falling apart at kT/h). They're forward rates, in the limit of high pressure, with any complex in a steady state. An error of 10 kJ/mol changes one eightfold at 300 °C. The shared entropies' error can be tenfold too, and isn't in the spread."}, "known_errors": ["Against measurements on small molecules, ωB97M-V missed three of our five marks. Its reaction enthalpies are off by 7 kJ/mol on average (8%) in 27 cases with no transition metal, which passed, and by 20 (24%) in 14 with one, which missed. Its 16 rates of abstraction are off threefold on average, which passed. Its 12 other rates are off twentyfold, and their changes between like cases by 106%, which missed. The worst are its only two of transition metals: Ti(NMe2)4 with NH3 is ten million times too slow, for no known reason, and Fe(CO)4 with H2, which changes spin, 20,000 times too fast. Its 20 activation energies are off by 7 kJ/mol (42%), which missed. In that order CCSD(T), which lacks that Ti case, is off by 6%, 16%, elevenfold, eightfold and 21%. Four more cases have no calculated rate. Nearly all the rates are of silanes and germanes, and none is of Mo, W, Ru, Rh or Ir, nor of an exchange between centres, a silylation, an addition to an oxo or a transfer of O.", "In 47 random cases with a rate, most of them small, a separate search from other random starts gave one over ten times higher in 1 (2%), by 300,000 times, and over ten times lower in 2.", "DFT refines only the potential's lowest saddle for a stage, unless that fails. "], "molecules": {"TaHCp2": {"spin": "triplet", "other_spins_over_it_kJ_mol": {"singlet, as one determinant that mixes spins (⟨S²⟩ is 1.00 in ωB97M-V), so the pure spin's gap can be twice this": {"ωB97M-V": 24.5, "PW6B95-D3(BJ)": 23.0, "PBE0-D3(BJ)": 22.8, "r²SCAN-D4": 19.1}}, "charges_e": ["Ta +0.24"], "dipole_D": 1.9, "symmetry_number": 2}, "Si2H6": {"spin": "singlet", "reacting_bonds": ["Si–Si 2.33 Å, order 0.95"], "charges_e": ["Si +0.20"], "dipole_D": 0.0, "symmetry_number": 6}, "TaH(SiH3)2Cp2": {"spin": "singlet", "reacting_bonds": ["Ta–Si 2.58 Å, order 0.89", "Ta–Si 2.60 Å, order 0.86"], "charges_e": ["Ta +0.22"], "dipole_D": 5.92, "symmetry_number": 1}}, "the_parted_bond_in_the_product": "Si–Si 2.97 Å, order 0.15", "reaction_enthalpy_at_298_K_kJ_mol": {"ωB97M-V": -177.9, "PW6B95-D3(BJ)": -194.7, "PBE0-D3(BJ)": -185.0, "r²SCAN-D4": -164.0, "range": "30.7 kJ/mol, 17% of their mean size", "signs": "agree"}, "of_which_zero_point_kJ_mol": 18.6, "reaction_entropy_at_298_K_J_mol_K": -203.2, "ωB97M-V_reaction_free_energy_at_1_bar_kJ_mol": {"100 °C": -102.0, "200 °C": -81.6, "300 °C": -61.3, "400 °C": -41.1}, "paths": [{"whole_spin": "singlet", "tries": 402, "path": "The lowest found. A lower one may exist.", "stages": [{"imaginary_mode_cm-1": "117i", "enthalpy_over_the_free_reactants_at_298_K_kJ_mol": {"ωB97M-V": 28.7, "PW6B95-D3(BJ)": 9.8, "PBE0-D3(BJ)": 22.7, "r²SCAN-D4": 28.1, "range": "18.9 kJ/mol, 85% of their mean size", "signs": "agree"}, "of_which_zero_point_kJ_mol": 4.7, "entropy_at_298_K_J_mol_K": -177.5, "parting": ["Si–Si 2.37 Å, order 0.90"], "forming": ["Ta–Si 3.50 Å, order 0.13", "Ta–Si 3.52 Å, order 0.11"], "charge_on_the_first_reactants_atoms_e": 0.07, "spin_on_them": 0.05, "structure_Å": "Ta 0.00 0.00 0.00; C 0.26 1.15 1.97; H -0.57 1.68 2.43; C 0.63 -0.21 2.23; H 0.17 -0.89 2.95; C 1.83 -0.45 1.49; H 2.37 -1.40 1.45; C 2.18 0.72 0.78; H 3.02 0.82 0.10; C 1.20 1.72 1.05; H 1.22 2.74 0.68; C -1.81 -0.83 -1.34; H -1.77 -1.83 -1.78; C -1.36 0.35 -1.98; H -0.92 0.40 -2.97; C -1.52 1.43 -1.07; H -1.29 2.47 -1.28; C -2.10 0.90 0.13; H -2.42 1.48 0.99; C -2.27 -0.52 -0.03; H -2.77 -1.20 0.66; H 1.10 -0.09 -1.40; Si -0.01 -3.47 0.48; H 0.13 -4.96 0.50; H -1.46 -3.22 0.31; H 0.47 -3.02 1.81; Si 1.37 -2.94 -1.37; H 2.59 -2.17 -1.03; H 0.66 -2.38 -2.54; H 1.82 -4.31 -1.75"}]}, {"whole_spin": "triplet", "tries": 208, "path": "The lowest found, which DFT didn't confirm whole, so it has no rate. A lower one may exist.", "stages": [{"no_saddle_in_DFT": "The potential has one between the reactants' complex and the product. DFT converged no saddle from it.", "electronic_energy_of_the_potentials_saddle_over_the_free_reactants_kJ_mol": {"ωB97M-V": 104.0, "PW6B95-D3(BJ)": 78.7, "PBE0-D3(BJ)": 86.6, "r²SCAN-D4": 91.7, "range": "25.3 kJ/mol, 28% of their mean size", "signs": "agree"}}], "lowest_complexes_found": [{"what": "the reactants' complex", "enthalpy_over_the_free_reactants_at_298_K_kJ_mol": {"ωB97M-V": -14.5, "PW6B95-D3(BJ)": -19.2, "PBE0-D3(BJ)": -14.9, "r²SCAN-D4": -9.0, "range": "10.2 kJ/mol, 71% of their mean size", "signs": "agree"}, "entropy_at_298_K_J_mol_K": -144.4, "parting": ["Si–Si 2.33 Å, order 0.94"], "forming": ["Ta–Si 4.14 Å, order 0.03", "Ta–Si 3.96 Å, order 0.05"], "charge_on_the_first_reactants_atoms_e": 0.07, "spin_on_them": 1.92}]}], "rates": {"whole_spin": "singlet", "°C": [100, 200, 300, 400], "log10_rate_constant_cm3_per_molecule_and_s": {"ωB97M-V": [-19.8, -18.8, -18.1, -17.6], "PW6B95-D3(BJ)": [-17.1, -16.7, -16.4, -16.1], "PBE0-D3(BJ)": [-18.9, -18.1, -17.5, -17.1], "r²SCAN-D4": [-19.7, -18.7, -18.0, -17.5], "range": [2.7, 2.1, 1.7, 1.5]}, "ωB97M-V_log10_chance_per_collision": [-10.2, -9.3, -8.7, -8.2], "ωB97M-V_limited_at_300_°C_by": "a saddle", "ωB97M-V_tunnelling_factor_at_the_highest_saddle": [1.0, 1.0, 1.0, 1.0]}, "doubts": ["A single product has to lose its energy in collisions, so at a reactor's low pressure the rate can be far lower, or the product may fall apart in another way.", "An open 5d shell has strong spin–orbit coupling, which is left out, and can move these energies by tens of kJ/mol.", "Some of these results are doubtful; see the notes after them."], "notes_on_the_results": {"doubts": ["The singlet saddle mixes spins (⟨S²⟩ is 0.47 in ωB97M-V, for 0), so one determinant describes it poorly, and nothing was projected out.", "The rate is the singlet path's, which the reactants in their lowest spins can reach only by a change of spin. That crossing wasn't calculated, and can make it far slower."]}, "run_times": ["search over shapes, conformers and spins, with the learned potential OrbMol-v2, 2 runs (8 to 22 atoms): 16 to 265 s each on 4 vCPUs (AMD EPYC, Intel Xeon).", "ωB97X-D3(BJ) relaxations and vibrations, and single points in four functionals, in PySCF (22 atoms): 4,456 s on 8 vCPUs (AMD EPYC).", "ωB97X-D3(BJ) relaxations and vibrations, and single points in four functionals, in PySCF (8 atoms): 60 s on 4 vCPUs (AMD EPYC).", "search over shapes, conformers and spins, with the learned potential OrbMol-v2 (30 atoms): 169 s on 16 vCPUs (Intel Xeon).", "ωB97X-D3(BJ) relaxations and vibrations, and single points in four functionals, in PySCF (30 atoms): 4,125 s on 16 vCPUs (AMD EPYC).", "search for a reaction's path, with the learned potential OrbMol-v2, 4 runs (30 atoms): 1,233 to 3,289 s each on 16 vCPUs (AMD EPYC, Intel Xeon).", "ωB97X-D3(BJ) saddle search and vibrations, and single points in four functionals, in PySCF, 2 runs (30 atoms): 8,983 to 44,624 s each on 16 vCPUs (AMD EPYC).", "ωB97X-D3(BJ) relaxation of a complex, its vibrations, and single points in four functionals, in PySCF (30 atoms): 7,587 s on 16 vCPUs (Intel Xeon)."]}